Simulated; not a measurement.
{"formula": "Bi3CmO6", "space_group": "R3", "property": "effective masses", "method": {"name": "r²SCAN without spin–orbit coupling or phonons, as the bare bands' conductivity masses, averaged over each edge's carriers at 300 K", "program": "The DFT code and BoltzTraP2 26.3.1", "known_error": "We have no test on magnets or on f bands, whose masses depend strongly on the functional."}, "notes": ["A carrier's mass is the harmonic mean over directions.", "The distance to the next band is the least at one k-point, among the states within 0.1 eV of the edge.", "A density-of-states mass is that of one band with both spins which would hold as many carriers.", "The moments are held in their order, which a real crystal may have lost at 300 K. Another order, even of nearly the same energy, can halve or double a heavy mass.", "In reality an actinide's 5f bands are much changed by spin–orbit coupling and by correlation, which are left out, so the figures for any edge that is made of them are only a rough guide.", "Coordinates of k are in the reciprocal axes of the conventional cell.", "The remaining notes are on the crystal's structure and ground state.", "Nearly all the compounds of Cm from which the hull is built are copies of like elements' compounds, so a missing competing phase is likelier than usual.", "With spin–orbit coupling a gap in r²SCAN is usually too narrow, so it needn't be nearer the real one than the gap without.", "r²SCAN can choose the wrong magnetic order, or give one to a crystal that really has none."], "caution": "The crystal's structure or ground state is in some doubt; see the notes after the results.", "structure": {"cell": {"a": 6.275, "c": 14.267}, "sites": [["Bi", "3a", 0, 0, 0], ["Bi", "3a", 0, 0, 0.2253], ["Bi", "3a", 0, 0, 0.5026], ["Cm", "3a", 0, 0, 0.7306], ["O", "9b", 0.0042, 0.7428, 0.6048], ["O", "9b", 0.096, 0.3936, 0.7787]], "relaxed_in": "r²SCAN", "starting_structure": "a guess, made by putting other elements into another crystal's structure, with its cell estimated from like compounds, by learned potentials and a fit to DFT's volumes"}, "values": {"electron_mass_mₑ": 1.0, "electron_masses_by_direction_mₑ": {"in the ab plane": 0.84, "along c": 1.9}, "electron_density_of_states_mass_mₑ": 3.5, "effective_density_of_conduction_states_at_300_K_per_cm3": 1.6e+20, "conduction_bottom_at": "near k = (0.72, −0.4, 0.16)", "distance_to_the_next_conduction_band_of_its_spin_eV": 0.43, "distance_to_the_conduction_bottom_of_the_other_spin_eV": 0.01, "hole_mass_mₑ": 1.5, "hole_masses_by_direction_mₑ": {"in the ab plane": 1.1, "along c": 8.2}, "hole_density_of_states_mass_mₑ": 1.5, "effective_density_of_valence_states_at_300_K_per_cm3": 4.5e+19, "valence_top_at": "Γ", "distance_to_the_next_valence_band_of_its_spin_eV": 0.11, "distance_to_the_valence_top_of_the_other_spin_eV": 0.07}, "ground_state": {"method": "r²SCAN", "program": "dft", "energy_above_hull_meV_per_atom": 50, "magnetic_order": "ferromagnetic", "kind_of_order_is_decided_in_this_method": false}, "notes_on_the_results": {"notes": ["The remaining notes are on the crystal's structure and ground state.", "The magnetic order is undecided, since the lowest states are too close to rank with confidence.", "The gap depends on the order: in r²SCAN and on the same k-points, another state, with opposed spins and no net moment, has a gap that is 0.05 eV wider.", "Without spin–orbit coupling, a wide gap in r²SCAN of an oxide of Bi is typically within about 10% of the measured edge of absorption."]}, "run_times": {"this_property": ["r²SCAN single point with band energies, 7 runs (10 atoms, 400 k-points, spin-polarised): from 41 s (bands at 1 k-point) to 94 s (bands at 320 k-points) on 16 vCPUs (Intel Xeon), summing to 8.1 min.", "BoltzTraP2, band interpolation and Boltzmann transport (10 atoms, 5 bands, 628 irreducible k-points): 36 s on 4 vCPUs (AMD EPYC).", "Together these used 2.2 vCPU-hours."]}}